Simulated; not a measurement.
{"series": "Reactions with SiF4 in the gas: exchange of ligands, by its Si–F, at a precursor's H", "what_changes": "the precursor, which may be a fragment of one or the product of its earlier exchanges, and may never have been made", "about": "These values are gathered from the members' own records, and the series may have further members that aren't given here. A pair of members is compared in the methods that have both. The methods disagree on it if two put it in opposite orders, each by more than any stated margin, and it's otherwise too close to tell if one is within that margin. Signs are counted likewise. A percentage is null where the mean size is within the margin. Agreement between methods doesn't show that they're right.", "quantities": [{"quantity": "the reaction's enthalpy at 298 K, in kJ/mol", "methods_and_checks": ["Single points in def2-TZVPD in PySCF, on ωB97X-D3(BJ) structures (or in a few cases ωB97X-V's) that the learned potential OrbMol-v2 proposed, with harmonic thermal terms. Each is one reaction of free molecules in the gas, which was listed by rule, and the pair may react faster in another way. Against measurements on small molecules, ωB97M-V missed three of our five marks. Its reaction enthalpies are off by 7 kJ/mol on average (8%) in 27 cases with no transition metal, which passed, and by 20 (24%) in 14 with one, which missed. Its 16 rates of abstraction are off threefold on average, which passed. Its 12 other rates are off twentyfold, and their changes between like cases by 106%, which missed. The worst are its only two of transition metals: Ti(NMe2)4 with NH3 is ten million times too slow, for no known reason, and Fe(CO)4 with H2, which changes spin, 20,000 times too fast. Its 20 activation energies are off by 7 kJ/mol (42%), which missed. In that order CCSD(T), which lacks that Ti case, is off by 6%, 16%, elevenfold, eightfold and 21%. Four more cases have no calculated rate. Nearly all the rates are of silanes and germanes, and none is of Mo, W, Ru, Rh or Ir, nor of an exchange between centres, a silylation, an addition to an oxo or a transfer of O."], "members": [{"member": "SiH2I2 + SiF4 → SiHFI2 + SiHF3", "ωB97M-V": 10.5, "PW6B95-D3(BJ)": 11.4, "PBE0-D3(BJ)": 13.4, "r²SCAN-D4": 13.2}, {"member": "SiH3N(CH3)2 + SiF4 → SiH2FN(CH3)2 + SiHF3", "ωB97M-V": -15.0, "PW6B95-D3(BJ)": -15.3, "PBE0-D3(BJ)": -13.1, "r²SCAN-D4": -10.5}, {"member": "SiHCl3 + SiF4 → SiCl3F + SiHF3", "ωB97M-V": 2.8, "PW6B95-D3(BJ)": 4.5, "PBE0-D3(BJ)": 5.7, "r²SCAN-D4": 4.9}], "agreement": {"margin": 4.0, "all methods": {"on_each_member's_sign": {"agree": 2, "disagree": 0, "too_close_to_tell": 1}, "on_each_pair's_order": {"agree": 3, "disagree": 0}}, "PW6B95-D3(BJ) against ωB97M-V": {"on_each_member's_sign": {"agree": 2, "disagree": 0, "too_close_to_tell": 1}, "on_each_pair's_order": {"agree": 3, "disagree": 0}, "mean_difference": 0.767, "mean_absolute_difference_as_percent_of_the_mean_size": 10.2, "mean_absolute_difference_in_changes_between_members_as_percent_of_their_mean_size": 7.8}, "PBE0-D3(BJ) against ωB97M-V": {"on_each_member's_sign": {"agree": 2, "disagree": 0, "too_close_to_tell": 1}, "on_each_pair's_order": {"agree": 3, "disagree": 0}, "mean_difference": 2.57, "mean_absolute_difference_as_percent_of_the_mean_size": 27.2, "mean_absolute_difference_in_changes_between_members_as_percent_of_their_mean_size": 3.9}, "r²SCAN-D4 against ωB97M-V": {"on_each_member's_sign": {"agree": 2, "disagree": 0, "too_close_to_tell": 1}, "on_each_pair's_order": {"agree": 3, "disagree": 0}, "mean_difference": 3.1, "mean_absolute_difference_as_percent_of_the_mean_size": 32.9, "mean_absolute_difference_in_changes_between_members_as_percent_of_their_mean_size": 9.4}}}, {"quantity": "the enthalpy of the fastest path's highest saddle over the free reactants at 298 K, in kJ/mol", "methods_and_checks": ["Single points in def2-TZVPD in PySCF, on ωB97X-D3(BJ) structures (or in a few cases ωB97X-V's) that the learned potential OrbMol-v2 proposed, with harmonic thermal terms. Each is one reaction of free molecules in the gas, which was listed by rule, and the pair may react faster in another way. Against measurements on small molecules, ωB97M-V missed three of our five marks. Its reaction enthalpies are off by 7 kJ/mol on average (8%) in 27 cases with no transition metal, which passed, and by 20 (24%) in 14 with one, which missed. Its 16 rates of abstraction are off threefold on average, which passed. Its 12 other rates are off twentyfold, and their changes between like cases by 106%, which missed. The worst are its only two of transition metals: Ti(NMe2)4 with NH3 is ten million times too slow, for no known reason, and Fe(CO)4 with H2, which changes spin, 20,000 times too fast. Its 20 activation energies are off by 7 kJ/mol (42%), which missed. In that order CCSD(T), which lacks that Ti case, is off by 6%, 16%, elevenfold, eightfold and 21%. Four more cases have no calculated rate. Nearly all the rates are of silanes and germanes, and none is of Mo, W, Ru, Rh or Ir, nor of an exchange between centres, a silylation, an addition to an oxo or a transfer of O."], "members": [{"member": "SiH2I2 + SiF4 → SiHFI2 + SiHF3", "ωB97M-V": 171.2, "PW6B95-D3(BJ)": 163.0, "PBE0-D3(BJ)": 163.9, "r²SCAN-D4": 162.1}, {"member": "SiH3N(CH3)2 + SiF4 → SiH2FN(CH3)2 + SiHF3", "ωB97M-V": 127.5, "PW6B95-D3(BJ)": 120.0, "PBE0-D3(BJ)": 123.9, "r²SCAN-D4": 121.4}, {"member": "SiHCl3 + SiF4 → SiCl3F + SiHF3", "ωB97M-V": 185.1, "PW6B95-D3(BJ)": 178.8, "PBE0-D3(BJ)": 180.2, "r²SCAN-D4": 177.3}], "agreement": {"margin": 4.0, "all methods": {"on_each_member's_sign": {"agree": 3, "disagree": 0}, "on_each_pair's_order": {"agree": 3, "disagree": 0}}, "PW6B95-D3(BJ) against ωB97M-V": {"on_each_member's_sign": {"agree": 3, "disagree": 0}, "on_each_pair's_order": {"agree": 3, "disagree": 0}, "mean_difference": -7.33, "mean_absolute_difference_as_percent_of_the_mean_size": 4.5, "mean_absolute_difference_in_changes_between_members_as_percent_of_their_mean_size": 3.3}, "PBE0-D3(BJ) against ωB97M-V": {"on_each_member's_sign": {"agree": 3, "disagree": 0}, "on_each_pair's_order": {"agree": 3, "disagree": 0}, "mean_difference": -5.27, "mean_absolute_difference_as_percent_of_the_mean_size": 3.3, "mean_absolute_difference_in_changes_between_members_as_percent_of_their_mean_size": 6.4}, "r²SCAN-D4 against ωB97M-V": {"on_each_member's_sign": {"agree": 3, "disagree": 0}, "on_each_pair's_order": {"agree": 3, "disagree": 0}, "mean_difference": -7.67, "mean_absolute_difference_as_percent_of_the_mean_size": 4.8, "mean_absolute_difference_in_changes_between_members_as_percent_of_their_mean_size": 5.2}}}]}